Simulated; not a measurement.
{"film": "amorphous Ga–Zn oxide (Ga:Zn = 1:5)", "defect": "an added O₂ molecule", "series": "O₂ molecules in amorphous Ga–Zn oxide (Ga:Zn = 1:5), from site to site", "method": "Plane-wave PAW DFT in our DFT code, at the one k-point (¼, ¼, ¼) and at the film's own fixed lattice. r²SCAN found the structures, with the middle of a smooth cutoff at 330 eV in the searches and then at 540 eV. HSE06, DD-PBE0 and HISS are single points at those structures, at 510 eV. DD-PBE0 has 1/ε∞ = 0.288 of exact exchange, by the film's calculated ε∞, and HISS is a double range-separated hybrid. An even number of electrons was relaxed without spin, and then tested for a lower magnetic state in r²SCAN, but not in the hybrids. \"HSE06, relaxed\" is no single point, but has each structure converged again in HSE06. At each charge DFT relaxed starting structures about the site. Where a first round of those gave a form of the wanted sort, with an even number of electrons, a learned potential proposed more. The lowest form of that sort was taken, which needn't be the lowest in the cell. Where hops were searched, it then settled, step by step, into any lower minimum that it reaches with its charge kept, either over less than 0.2 eV or, if that minimum is no hop away, by a way no higher than its lowest hop. The film wasn't annealed about it. The two added O stay bonded: as a molecule at 0, a superoxide at −1 and a peroxide at −2. Unlike other even forms, the molecule was relaxed with spin, as a triplet, and has to keep at least 1.4 of its spin of 2 on its own atoms. Two separate added O may lie lower, and so may the charge −4, as two oxide ions. The first starts lay within about 3.5 Å of the chosen O, and were followed wherever they relaxed to. No dispersion correction was added, which would lower a molecule's energy in the film. Its turning and rattling are treated as harmonic vibrations, which is crude in a wide void. A hop moves the defect by over 1.5 Å, or changes which anions are bonded to each other. It keeps its charge all the way, and in r²SCAN has a barrier back of at least 0.15 eV. Ways on which the charge leaves for a band weren't aimed at, and don't count. A hop may only cross the void that it's in, and leaving that can take several times as much, so the lowest doesn't show how mobile it is. It starts beside its cell's widest void, so the barriers to leaving that are probably higher than those between narrower places. Only the triplet's moves to other voids were aimed at, and at most sites only to those in which the molecule has at least 1.6 of its spin. That shuts out narrow voids, and any where it shares its spin with the film's O. A way counts if it keeps 1.4 at every minimum, though it may have less at a saddle. Splitting, or bonding to the film's O as a singlet, may be easier. A hop's barrier is r²SCAN's highest saddle over the start, with no zero-point energy or correction for images. Where it has several, those within 0.1 eV of that one were tested too, and some lower ones, as where its prefactor is large. Its rate adds the waiting time over any of them that lengthens the wait by a quarter or more in some method. An untested one may still be the slowest. A rate is along that one way, and counts no time in any minimum but the start. A hop's end may fall further. A single hop may be undone, so these aren't the activation energies of diffusion. Climbing-image nudged elastic bands (NEBs) ran towards the likeliest neighbouring minima. A saddle was sought at each hump, and any that converged was relaxed down both sides, until saddles, or NEBs with no hump, joined the two ends, or a few rounds had run. The lowest hops found are given, with each sort of end in turn. Rates are from harmonic transition-state theory with quantum modes and no thermal expansion, times Skodje and Truhlar's tunnelling factor for a parabolic barrier. A prefactor is one saddle's rate divided by exp(−barrier/kT), so it includes the zero-point energy, which the barrier leaves out. Every method's rate has r²SCAN's prefactor, in which any other mode within 15 cm⁻¹ of zero counts as 15. The modes are the whole cell's, at the lower cutoff. Structures and charges are r²SCAN's. A way that was still unjoined after a few rounds of NEBs was dropped, unless those put it under every joined hop, in which case more were run. In, Ga and Zn count as bonded to O, F or N within 2.65, 2.35 and 2.5 Å, and to Cl within 0.35 more. Two anions are bonded within 2.1 Å, or 2.3 with Cl. A metal's count of O leaves out an added O₂. Its bond to O is broken or made if it passes that length by 0.15 Å on both sides.", "film's_making": "The film is modelled by 7 cubic, periodic and stoichiometric cells of 150 atoms, with no surface and no hydrogen of their own. A learned potential cooled each from a melt, at 30 K/ps from 1,900 to 700 K, at no pressure. Most compositions were cooled more slowly, but those like this one then tend to crystallise. 1 more of this film's cells was dropped for beginning to crystallise. r²SCAN relaxed the cells to zero pressure, though a cube keeps a shear stress of about 1 GPa, and aged them: it put a vacancy (neutral, and +2) or a proton at each O, or a hydride beside each metal atom, relaxed, undid that and relaxed again, and kept any form that was over 0.04 eV lower with no O–O or metal–metal bond. A wider search can still find lower ones. A sputtered or ALD film isn't made so, and its structure may differ.", "known_errors": "At 14 sites of seven such defects in two compositions, r²SCAN's search was repeated with about twice the starts and paths. Two, of F and Cl in an O's place, found lower starts and hadn't ended. Of the others' 14 lowest barriers, eight stayed within 0.05 eV, and six fell, by 3 to 23%, so a lower hop is often missed. Converged again in cells four times as large, in r²SCAN at the lower cutoff, 13 barriers moved by 0.06 eV (root mean square; 4% of their mean), and one of them by about 20%. Another, which moves 26 atoms, didn't converge there. At the same structures, 94 r²SCAN barriers, none of them O₂'s, differed in VASP by 0.05 eV (root mean square; 4% of their mean), and the oxide ion's by 9%. Against the RPA at the same structures, 131 barriers of F, Cl, N₂ and the oxide ion differed by 8% in r²SCAN, 4% in HSE06, 5% in DD-PBE0 and 14% in HISS (root mean squares, over their mean of 1.3 eV). These defects' prefactors weren't tested, and nor was the harmonic approximation.", "lab_check": "We know of no measured barrier or rate that is surely this defect's, so these values are unchecked.", "cell": {"atoms": "Ga12 Zn60 O78", "side_Å": 12.43, "film's_density_g/cm³": 5.27}, "site": "cell 2, site 92, an O that was chosen beside its cell's widest void", "charges": [{"charge": "0", "start": {"it_is": "a triplet O₂ molecule", "bonds": ["O–O at 1.219 Å"], "its_anions": [{"atom": "O", "its_metals_(and_how_many_O_each_has)": "Zn at 2.40 Å (4 O)", "Bader_charge_e": -0.11, "spin": 0.85}, {"atom": "O", "its_metals_(and_how_many_O_each_has)": "none", "Bader_charge_e": -0.07, "spin": 0.9}]}, "other_charges'_lowest_forms,_with_electrons_at_the_conduction_edge": {"−1": {"away_Å": 7.2, "over_this_start,_with_that_move_but_no_barrier_eV": {"r²SCAN": -0.78, "HSE06": -1.14, "DD-PBE0": -1.61, "HISS": -1.6, "HSE06, relaxed": -1.15}}, "−2": {"away_Å": 7.6, "over_this_start,_with_that_move_but_no_barrier_eV": {"r²SCAN": -1.25, "HSE06": -1.9, "DD-PBE0": -2.81, "HISS": -2.78, "HSE06, relaxed": -1.9}}}, "search": "12 relaxations at neighbouring places, 10 NEBs and 8 saddles, some of which may be the same", "hops": [{"hop": "O₂ moves to another place", "its_move_Å": 1.92, "saddles_on_the_way": 1, "film's_change": {"furthest_move": "O by 2.18 Å", "move_over_0.5_Å": "12 O, 6 Zn and 1 Ga", "bonds_broken": "1 Ga–O and 7 Zn–O", "bonds_made": "1 Ga–O and 7 Zn–O"}, "saddle": {"its_unstable_mode_moves_most": "O", "bonds": ["O–O at 1.215 Å"], "its_anions": [{"atom": "O", "its_metals_(and_how_many_O_each_has)": "Zn at 2.43 Å (4 O)", "Bader_charge_e": -0.08, "spin": 0.89}, {"atom": "O", "its_metals_(and_how_many_O_each_has)": "none", "Bader_charge_e": -0.07, "spin": 0.91}], "moving_O's_metals": "Zn at 1.85 Å (4 O), Zn at 1.87 Å (4 O), Zn at 2.02 Å (4 O)", "atoms_within_3.5_Å_of_the_moving_O_xyz": "O 0.00 0.00 0.00; Zn -0.62 -1.33 1.12; Zn 0.76 0.48 -1.64; Zn 0.75 1.75 0.67; O -0.11 2.35 -1.04; Ga -1.92 -0.75 -1.55; O -1.95 -2.02 -0.19; O -0.60 -0.17 -2.90; O 0.79 1.50 2.56; O 2.95 0.35 0.87; O -2.21 -0.84 2.18; O 0.53 -2.82 1.65; Zn -2.04 2.29 -1.27; O 2.51 0.11 -2.33", "imaginary_wavenumber_cm⁻¹": 124}, "end": {"it_is": "a triplet O₂ molecule", "bonds": ["O–O at 1.221 Å"], "its_anions": [{"atom": "O", "its_metals_(and_how_many_O_each_has)": "Zn at 2.41 Å (4 O)", "Bader_charge_e": -0.09, "spin": 0.89}, {"atom": "O", "its_metals_(and_how_many_O_each_has)": "Zn at 2.38 Å (4 O)", "Bader_charge_e": -0.09, "spin": 0.87}]}, "end_over_the_start_eV": {"r²SCAN": 0.91, "HSE06": 0.89, "DD-PBE0": 0.89, "HISS": 1.01}, "barrier_eV": {"r²SCAN": 1.27, "HSE06": 1.3, "DD-PBE0": 1.33, "HISS": 1.45, "HSE06, relaxed": 1.31}, "barrier's_range_across_methods": {"eV": 0.18, "percent_of_their_mean": 13}, "zero-point_change_eV": -0.07, "rates": {"100 °C": {"prefactor_THz": 590.0, "log10_of_the_rate_per_second": {"r²SCAN": -2.4, "HSE06": -2.8, "DD-PBE0": -3.2, "HISS": -4.8, "HSE06, relaxed": -2.9}, "range_in_decades": 2.4}, "250 °C": {"prefactor_THz": 480.0, "log10_of_the_rate_per_second": {"r²SCAN": 2.4, "HSE06": 2.2, "DD-PBE0": 1.9, "HISS": 0.7, "HSE06, relaxed": 2.1}, "range_in_decades": 1.7}, "400 °C": {"prefactor_THz": 440.0, "log10_of_the_rate_per_second": {"r²SCAN": 5.1, "HSE06": 4.9, "DD-PBE0": 4.7, "HISS": 3.8, "HSE06, relaxed": 4.9}, "range_in_decades": 1.3}}, "notes": ["At the end, relaxing in HSE06 led to another structure, with a move of 1.3 Å, so that has no value.", "Much of the cell rearranges on the way, so its barrier and prefactor may depend strongly on the cell's size."]}], "barriers_of_the_other_hops_that_were_found,_in_r²SCAN_at_the_lower_cutoff_eV": [2.27], "notes": ["In r²SCAN, HSE06, DD-PBE0, HISS and relaxed HSE06, another charge's lowest form lies under the top of every hop that was found, so it may sooner change its charge in a film that has free electrons. Doing so in place may take more."]}], "note_on_the_runs": "A run of rough relaxations has up to four, with the time of all and the steps of the longest.", "run_times": ["rough r²SCAN relaxations of a search, in our DFT code, 3 runs (152 atoms): 513 to 1,101 s each on 8 vCPUs (AMD EPYC, AMD EPYC 9755).", "rough r²SCAN bands, with their saddles and descents, in our DFT code, 10 runs (152 atoms): 295 to 6,611 s each on 8 vCPUs (AMD EPYC, AMD EPYC 9755).", "r²SCAN saddle search and single point, in our DFT code (152 atoms): 818 s on 16 vCPUs (Intel Xeon).", "single points in HSE06, DD-PBE0, HISS, with the search for lower states, in our DFT code, 2 runs (152 atoms): 178 to 182 s each on one H100.", "HSE06 saddle search and single point, in our DFT code (152 atoms): 71 s on one H100.", "r²SCAN relaxation and single point, in our DFT code (152 atoms): 1,946 s on 16 vCPUs (Intel Xeon).", "HSE06 relaxation and single point, in our DFT code (152 atoms): 80 s on one H100.", "the whole cell's rough r²SCAN force constants, by finite differences, in our DFT code, 2 runs (152 atoms): 225 to 245 s each on one H100."]}